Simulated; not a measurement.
{"formula": "InIr3Te5", "space_group": "P2/m", "property": "orbital make-up of the electronic states", "method": {"name": "r²SCAN, with Löwdin's projections of the states", "program": "our DFT code", "known_error": "In our tests on 61 crystals, our DFT code and VASP agreed within 0.05 eV on a centre and 1 point on a share nine times in ten, but another choice of orbitals often changes a share by 10 to 60% of itself, and typically moves a centre by 0.1 eV, or by 0.3 for an early metal's d and 0.7 for a metal's p."}, "notes": ["Our DFT code projects the states on free atoms' orbitals, made orthogonal by Löwdin's method, and our own script averages over energy, so counts and shares are approximate.", "A shell's centre is the mean energy of the middle 80% of its filled states, over all its element's atoms, and its marks are the means around their 10% and 90% points. Its count includes its share of the bonds, so a formally empty shell has one too.", "Energies are from the Fermi level, and states are counted down to −12 eV, or −17 for In 5s, In 5p, Te 5s and Te 5p. A shell may have gaps between its marks, so its centre is a mean and needn't be a level. Weight in a distant band can pull a mark far out, and the centre too.", "Densities of states are of both spins, and are converged to about 5%, except beside narrow peaks and in dips. Those at the Fermi level are averaged over about 0.1 eV, so beside a steep edge they take in its tail.", "The rest of the states lies in shells that aren't named, such as most elements' outer s, or in no orbital, as between the atoms. Most metals' empty p shells aren't projected on, so their neighbours' counts and shares take in part of that weight.", "These states are calculated without spin–orbit coupling, which would split In 5p, Ir 5d and Te 5p."], "structure": {"cell": {"a": 6.47, "b": 4.041, "c": 16.26, "beta": 91.75}, "sites": [["In", "2m", 0.3512, 0, 0.2564], ["Ir", "1a", 0, 0, 0], ["Ir", "1h", 0.5, 0.5, 0.5], ["Ir", "2m", 0.013, 0, 0.6624], ["Ir", "2n", 0.493, 0.5, 0.8413], ["Te", "2m", 0.364, 0, 0.9283], ["Te", "2m", 0.3847, 0, 0.5952], ["Te", "2n", 0.1318, 0.5, 0.4254], ["Te", "2n", 0.135, 0.5, 0.0966], ["Te", "2n", 0.1447, 0.5, 0.7562]], "relaxed_in": "r²SCAN", "starting_structure": "a guess, made by putting other elements into another crystal's structure, and relaxing or resizing it with learned potentials"}, "values": {"filled_shells": {"In 5s": {"electrons_per_atom": 1.4, "centre_eV": -5.4, "lower_mark_eV": -7.8, "upper_mark_eV": -2.4}, "In 5p": {"electrons_per_atom": 1.9, "centre_eV": null, "lower_mark_eV": null, "upper_mark_eV": -0.9}, "Ir 5d": {"electrons_per_atom": 8.0, "centre_eV": -3.33, "lower_mark_eV": -5.7, "upper_mark_eV": -1.7}, "Te 5s": {"electrons_per_atom": 1.8, "centre_eV": -12.59, "lower_mark_eV": -14.0, "upper_mark_eV": -8.0}, "Te 5p": {"electrons_per_atom": 4.0, "centre_eV": -4.53, "lower_mark_eV": -7.0, "upper_mark_eV": -1.6}}, "states_at_the_fermi_level_per_eV_per_atom": 0.22, "mean_states_per_eV_per_atom_in_ranges_from_the_fermi_level": {"−1.5 to 0 eV": 0.35, "−0.3 to 0 eV": 0.2, "0 to 0.3 eV": 0.27, "0 to 1.5 eV": 0.49}, "shares_at_the_fermi_level_percent": {"Ir 5d": 41, "Te 5p": 39, "Te 5s": 8, "In 5p": 6, "the rest": 5}, "states_at_the_fermi_level_per_eV_per_atom_of_its_element": {"In 5s": 0.008, "In 5p": 0.13, "Ir 5d": 0.27, "Te 5s": 0.034, "Te 5p": 0.16}}, "ground_state": {"method": "r²SCAN", "program": "our DFT code", "energy_above_hull_meV_per_atom": 0, "magnetic_order": "none"}, "notes_on_the_results": {"notes": ["Part of In 5p lies far down, among the s bands, which pull its lower mark down to −11.2 eV, and can pull its centre too, which comes out at −3.51 eV, so neither is given as a value.", "Within 1.5 eV of the Fermi level the density of states, per eV and atom and averaged over about 0.1 eV, is highest (0.73) at −1.40 eV. Within 1.5 eV of the Fermi level it is lowest (0.15) at −0.50 eV."]}, "run_times": {"this_property": ["Our DFT code, r²SCAN single point with density of states (18 atoms, 162 k-points, 640-point k-mesh for the density of states): 2.3 min on 16 vCPUs (Intel Xeon)."]}}